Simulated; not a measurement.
{"formula": "YAgP2S6", "space_group": "P-31c", "property": "infrared spectrum", "method": {"name": "r²SCAN+rVV10, from the harmonic vibrations at Γ and the Born charges, with the response to a field in r²SCAN", "program": "dft", "known_error": "In our tests of r²SCAN on 200 measured infrared and Raman lines of 41 crystals, half of the frequencies were within 1.6% and nine in ten within 7%, soft ones worst, but no intensity was compared with a measurement."}, "notes": ["By symmetry, the optical modes are 4A1g + 10Eg, seen in Raman spectra alone; 5A2u + 9Eu, seen in infrared spectra alone; and 4A1u + 6A2g, seen in neither.", "Only a few kinds of bond are examined in naming a mode's motion, so it may also stretch others.", "The lines are at their harmonic, transverse frequencies. Stability away from Γ wasn't calculated. Intensities are areas, averaged over directions and for a mole of the formula as it's written. A relative one has the largest as 100, and is null where symmetry forbids the line. Brackets give the direction of the field that is absorbed. Only the main shares of the kinetic energy are given.", "The remaining notes are on the crystal's structure and ground state.", "r²SCAN+rVV10 puts Cu's and Ag's filled d levels too high, so such a compound's gap is typically 0.6 to 1.1 eV too narrow, and can close."], "caution": "Some of these results are doubtful; see the notes after them.", "values": {"infrared_active_lines": 14, "strongest_line_cm-1": 565, "its_intensity_km_per_mol": 1790, "total_intensity_km_per_mol": 3397, "highest_polar_longitudinal_frequency_cm-1": 601, "lines": [{"frequency_cm-1": 14, "symmetry": "A2u (∥ c)", "relative_intensity": 0, "raman_active": false, "kinetic_energy": "Ag 61%, Y 18%, S 18%"}, {"frequency_cm-1": 14, "symmetry": "A2g", "relative_intensity": null, "raman_active": false, "kinetic_energy": "Ag 85%"}, {"frequency_cm-1": 26, "symmetry": "Eg", "relative_intensity": null, "raman_active": true, "kinetic_energy": "Ag 48%, S 29%"}, {"frequency_cm-1": 47, "symmetry": "Eu (⊥ c)", "relative_intensity": 2, "raman_active": false, "kinetic_energy": "Ag 75%"}, {"frequency_cm-1": 51, "symmetry": "Eg", "relative_intensity": null, "raman_active": true, "kinetic_energy": "Ag 51%, S 24%, Y 16%"}, {"frequency_cm-1": 56, "symmetry": "A2g", "relative_intensity": null, "raman_active": false, "kinetic_energy": "S 44%, Y 42%"}, {"frequency_cm-1": 104, "symmetry": "A2u (∥ c)", "relative_intensity": 0, "raman_active": false, "kinetic_energy": "S 60%", "motion": "stretches Ag–S"}, {"frequency_cm-1": 105, "symmetry": "Eu (⊥ c)", "relative_intensity": 2, "raman_active": false, "kinetic_energy": "S 79%", "motion": "turns P₂S₆ groups"}, {"frequency_cm-1": 109, "symmetry": "Eg", "relative_intensity": null, "raman_active": true, "kinetic_energy": "S 79%", "motion": "turns P₂S₆ groups"}, {"frequency_cm-1": 111, "symmetry": "A2g", "relative_intensity": null, "raman_active": false, "kinetic_energy": "S 65%", "motion": "stretches Ag–S"}, {"frequency_cm-1": 150, "symmetry": "Eu (⊥ c)", "relative_intensity": 7, "raman_active": false, "kinetic_energy": "S 58%, Y 32%"}, {"frequency_cm-1": 152, "symmetry": "Eg", "relative_intensity": null, "raman_active": true, "kinetic_energy": "S 55%, Y 34%"}, {"frequency_cm-1": 164, "symmetry": "A1u", "relative_intensity": null, "raman_active": false, "kinetic_energy": "S 100%", "motion": "bends P₂S₆ groups"}, {"frequency_cm-1": 165, "symmetry": "A1g", "relative_intensity": null, "raman_active": true, "kinetic_energy": "S 100%", "motion": "bends P₂S₆ groups"}, {"frequency_cm-1": 181, "symmetry": "A2g", "relative_intensity": null, "raman_active": false, "kinetic_energy": "S 37%, P 33%, Y 29%"}, {"frequency_cm-1": 182, "symmetry": "A2u (∥ c)", "relative_intensity": 0, "raman_active": false, "kinetic_energy": "S 39%, Y 32%, P 28%"}, {"frequency_cm-1": 185, "symmetry": "Eu (⊥ c)", "relative_intensity": 13, "raman_active": false, "kinetic_energy": "S 94%", "motion": "bends P₂S₆ groups"}, {"frequency_cm-1": 187, "symmetry": "Eg", "relative_intensity": null, "raman_active": true, "kinetic_energy": "S 93%", "motion": "bends P₂S₆ groups"}, {"frequency_cm-1": 215, "symmetry": "Eu (⊥ c)", "relative_intensity": 11, "raman_active": false, "kinetic_energy": "S 69%, P 17%", "motion": "bends P₂S₆ groups"}, {"frequency_cm-1": 218, "symmetry": "Eg", "relative_intensity": null, "raman_active": true, "kinetic_energy": "S 71%, P 18%", "motion": "bends P₂S₆ groups"}, {"frequency_cm-1": 238, "symmetry": "A1u", "relative_intensity": null, "raman_active": false, "kinetic_energy": "S 94%", "motion": "bends P₂S₆ groups"}, {"frequency_cm-1": 247, "symmetry": "A1g", "relative_intensity": null, "raman_active": true, "kinetic_energy": "S 94%", "motion": "bends P₂S₆ groups"}, {"frequency_cm-1": 257, "symmetry": "Eu (⊥ c)", "relative_intensity": 6, "raman_active": false, "kinetic_energy": "S 91%", "motion": "bends P₂S₆ groups"}, {"frequency_cm-1": 263, "symmetry": "Eg", "relative_intensity": null, "raman_active": true, "kinetic_energy": "S 93%", "motion": "bends P₂S₆ groups"}, {"frequency_cm-1": 274, "symmetry": "Eu (⊥ c)", "relative_intensity": 18, "raman_active": false, "kinetic_energy": "S 79%", "motion": "bends P₂S₆ groups"}, {"frequency_cm-1": 277, "symmetry": "Eg", "relative_intensity": null, "raman_active": true, "kinetic_energy": "S 80%", "motion": "bends P₂S₆ groups"}, {"frequency_cm-1": 322, "symmetry": "A2u (∥ c)", "relative_intensity": 6, "raman_active": false, "kinetic_energy": "S 65%, P 19%, Y 16%", "motion": "bends P₂S₆ groups"}, {"frequency_cm-1": 330, "symmetry": "A2g", "relative_intensity": null, "raman_active": false, "kinetic_energy": "S 68%, Y 17%", "motion": "bends P₂S₆ groups"}, {"frequency_cm-1": 376, "symmetry": "A1g", "relative_intensity": null, "raman_active": true, "kinetic_energy": "S 79%, P 21%", "motion": "stretches P–P"}, {"frequency_cm-1": 378, "symmetry": "A1u", "relative_intensity": null, "raman_active": false, "kinetic_energy": "S 80%, P 20%", "motion": "stretches P–P"}, {"frequency_cm-1": 445, "symmetry": "A2u (∥ c)", "relative_intensity": 3, "raman_active": false, "kinetic_energy": "S 75%, P 25%", "motion": "stretches P–S symmetrically"}, {"frequency_cm-1": 447, "symmetry": "A2g", "relative_intensity": null, "raman_active": false, "kinetic_energy": "S 74%, P 26%", "motion": "stretches P–S symmetrically"}, {"frequency_cm-1": 558, "symmetry": "A1g", "relative_intensity": null, "raman_active": true, "kinetic_energy": "P 73%, S 27%", "motion": "stretches P–S symmetrically"}, {"frequency_cm-1": 560, "symmetry": "A1u", "relative_intensity": null, "raman_active": false, "kinetic_energy": "P 74%, S 26%", "motion": "stretches P–S symmetrically"}, {"frequency_cm-1": 560, "symmetry": "Eu (⊥ c)", "relative_intensity": 21, "raman_active": false, "kinetic_energy": "P 64%, S 36%", "motion": "stretches P–S antisymmetrically"}, {"frequency_cm-1": 561, "symmetry": "Eg", "relative_intensity": null, "raman_active": true, "kinetic_energy": "P 64%, S 36%", "motion": "stretches P–S antisymmetrically"}, {"frequency_cm-1": 565, "symmetry": "Eu (⊥ c)", "relative_intensity": 100, "raman_active": false, "kinetic_energy": "P 61%, S 39%", "motion": "stretches P–S antisymmetrically"}, {"frequency_cm-1": 567, "symmetry": "Eg", "relative_intensity": null, "raman_active": true, "kinetic_energy": "P 61%, S 39%", "motion": "stretches P–S antisymmetrically"}]}, "structure": {"cell": {"a": 6.312, "c": 13.005}, "sites": [["Ag", "2c", "1/3", "2/3", 0.25], ["Y", "2a", 0, 0, 0.25], ["P", "4f", "1/3", "2/3", 0.664], ["S", "12i", 0.0289, 0.3555, 0.6193]], "relaxed_in": "r²SCAN+rVV10", "starting_structure": "a guess, made by putting other elements into another crystal's structure, and relaxing or resizing it with learned potentials"}, "ground_state": {"method": "r²SCAN+rVV10", "program": "dft", "energy_above_hull_meV_per_atom": 3, "magnetic_order": "none"}, "notes_on_the_results": {"notes": ["The Born charges, as means over directions and each element's atoms, are 1.18 for Ag, 3.36 for Y, 2.32 for P and −1.53 for S. A line's dipole needn't follow from the mean Born charges, since their principal values run from 0.84 to 1.35 for Ag, from 1.95 to 4.06 for Y, from 0.70 to 3.13 for P and from −2.68 to −0.66 for S.", "The lowest vibration at Γ, at 14 cm⁻¹, is too near zero to tell whether the crystal would distort."]}, "run_times": {"this_property": ["r²SCAN+rVV10 finite-difference Γ-point phonons with their ground state (20 atoms, 48 k-points): 64 s on 16 vCPUs (AMD EPYC).", "r²SCAN DFPT permittivity and Born charges with their ground state (20 atoms, 48 k-points, further k-points of its own for the field's response): 25 s on 16 vCPUs (AMD EPYC).", "Together these used 24 vCPU-minutes."]}}